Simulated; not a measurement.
{"formula": "Ti4Ir2O", "space_group": "Fd-3m", "property": "orbital make-up of the electronic states", "method": {"name": "r²SCAN, with Löwdin's projections of the states", "program": "our DFT code", "known_error": "In our tests on 61 crystals, our DFT code and VASP agreed within 0.05 eV on a centre and 1 point on a share nine times in ten, but another choice of orbitals often changes a share by 10 to 60% of itself, and typically moves a centre by 0.1 eV, or by 0.3 for an early metal's d and 0.7 for a metal's p."}, "notes": ["Our DFT code projects the states on free atoms' orbitals, made orthogonal by Löwdin's method, and our own script averages over energy, so counts and shares are approximate.", "A shell's centre is the mean energy of the middle 80% of its filled states, over all its element's atoms, and its marks are the means around their 10% and 90% points. Its count includes its share of the bonds, so a formally empty shell has one too.", "What a shell has below the lowest energy that is counted, as in the 2s bands of N, O and F, is left out, so its count can be short.", "Energies are from the Fermi level, and states are counted down to −12 eV. A shell may have gaps between its marks, so its centre is a mean and needn't be a level. Weight in a distant band can pull a mark far out, and the centre too.", "Densities of states are of both spins, and are converged to about 5%, except beside narrow peaks and in dips. Those at the Fermi level are averaged over about 0.1 eV, so beside a steep edge they take in its tail.", "The rest of the states lies in shells that aren't named, such as most elements' outer s, or in no orbital, as between the atoms. Most metals' empty p shells aren't projected on, so their neighbours' counts and shares take in part of that weight.", "These states are calculated without spin–orbit coupling, which would split Ir 5d."], "caution": "The crystal's structure or ground state is in some doubt; see the notes after the results.", "structure": {"origin_choice": 2, "cell": {"a": 11.614}, "sites": [["Ti", "16c", 0, 0, 0], ["Ti", "48f", 0.442, 0.125, 0.125], ["Ir", "32e", 0.2161, 0.2161, 0.2161], ["O", "16d", 0.5, 0.5, 0.5]], "relaxed_in": "r²SCAN", "starting_structure": "a guess, made by putting other elements into another crystal's structure, and relaxing or resizing it with learned potentials"}, "values": {"filled_shells": {"Ti 3d": {"electrons_per_atom": 2.8, "centre_eV": -2.38, "lower_mark_eV": -5.7, "upper_mark_eV": -0.2}, "Ir 5d": {"electrons_per_atom": 7.9, "centre_eV": -3.42, "lower_mark_eV": -4.9, "upper_mark_eV": -1.7}, "O 2p": {"electrons_per_atom": 4.9, "centre_eV": -7.17, "lower_mark_eV": -7.8, "upper_mark_eV": -5.4}}, "states_at_the_fermi_level_per_eV_per_atom": 0.86, "mean_states_per_eV_per_atom_in_ranges_from_the_fermi_level": {"−1.5 to 0 eV": 0.64, "−0.3 to 0 eV": 0.97, "0 to 0.3 eV": 0.47, "0 to 1.5 eV": 0.95}, "shares_at_the_fermi_level_percent": {"Ti 3d": 71, "Ir 5d": 17, "O 2p": 1, "the rest": 12}, "states_at_the_fermi_level_per_eV_per_atom_of_its_element": {"Ti 3d": 1.07, "Ir 5d": 0.5, "O 2p": 0.04}}, "ground_state": {"method": "r²SCAN", "program": "our DFT code", "energy_above_hull_meV_per_atom": 0, "magnetic_order": "ferromagnetic", "kind_of_order_is_decided_in_this_method": false}, "notes_on_the_results": {"notes": ["Within 1.5 eV of the Fermi level the density of states, per eV and atom and averaged over about 0.1 eV, is highest (1.46) at +0.85 eV. Within 1.5 eV of the Fermi level it is lowest (0.27) at +0.25 eV.", "The remaining notes are on the crystal's structure and ground state.", "The magnetic order is undecided, since the lowest states are too close to rank with confidence. DFT often gives a metal weak moments that the real one lacks, so this one's may not be real."]}, "run_times": {"this_property": ["Our DFT code, r²SCAN single point with density of states (28 atoms, 6×6×6 k-mesh, 10×10×10 k-mesh for the density of states, spin-polarised): 98 s on 16 vCPUs (AMD EPYC)."]}}